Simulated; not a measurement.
{"film": "amorphous In–Ga–Sn oxide (In:Ga:Sn = 1:1:1)", "defect": "one H in an oxygen vacancy", "series": "Single H atoms in oxygen vacancies in amorphous In–Ga–Sn oxide (In:Ga:Sn = 1:1:1), from site to site", "method": "Plane-wave PAW DFT in our DFT code, at the one k-point (¼, ¼, ¼) and at the film's own fixed lattice. r²SCAN found the structures, with the middle of a smooth cutoff at 330 eV in the searches and then at 540 eV. HSE06, DD-PBE0 and HISS are single points at those structures, at 510 eV. DD-PBE0 has 1/ε∞ = 0.269 of exact exchange, by the film's calculated ε∞, and HISS is a double range-separated hybrid. An even number of electrons was relaxed without spin, and then tested for a lower magnetic state in r²SCAN, but in the hybrids only at saddles with a narrow gap. \"HSE06, relaxed\" is no single point, but has each structure converged again in HSE06. At each charge DFT relaxed starting structures about the site, and for a full shell that stayed there a learned potential proposed more. The lowest form at the site was taken, which needn't be the lowest in the cell. Where hops were searched, it then settled, step by step, into any lower minimum that it reaches with its electrons kept, either over less than 0.2 eV or, if that minimum is no hop away, by a way no higher than its lowest hop. Values are for the settled form unless they say otherwise. Only forms with the H on metal were searched, and a hydroxyl beside trapped electrons may lie lower, as one did by 1.1 eV in r²SCAN in a cell of amorphous SnO₂. Further electrons count as the defect's if a metal within 4.2 Å of the H has a good share of them, so their trap may be a new bond beside it. Some starts at −1 moved metals, an O or the H by 1 to 3 Å to make room for one, and how fast such a form arises is unknown. The learned potential followed up only the first round of those starts, and only where that gave a new or lower form. A hop moves an O or H by over 1.5 Å to another site, or changes what an H is bonded to. It keeps any trapped electrons at every minimum and saddle on its way, and in r²SCAN has a barrier back of at least 0.15 eV. Its barrier is r²SCAN's highest saddle over the start, with no zero-point energy or correction for images. Where it has several, those within 0.1 eV of that one were tested too, and some lower ones, as where its prefactor is large. Its rate adds the waiting time over any of them that lengthens the wait by a quarter or more in some method. An untested one may still be the slowest. A rate is along that one way, and counts no time in any minimum but the start. A hop's end may fall further. A single hop may be undone, so these aren't the activation energies of diffusion. Climbing-image nudged elastic bands (NEBs) ran towards the likeliest neighbouring minima. A saddle was sought at each hump, and any that converged was relaxed down both sides, until saddles, or NEBs with no hump, joined the two ends, or a few rounds had run. The lowest hops found are given, with each sort of end in turn. Rates are from harmonic transition-state theory with quantum modes and no thermal expansion, times Skodje and Truhlar's tunnelling factor for a parabolic barrier. A prefactor is one saddle's rate divided by exp(−barrier/kT), so it includes the zero-point energy, which the barrier leaves out. Every method's rate has r²SCAN's prefactor, in which any other mode within 15 cm⁻¹ of zero counts as 15. The modes are the whole cell's, at the lower cutoff. Structures and charges are r²SCAN's. A metal counts as bonded to O and to H within 2.65 and 2.45 Å for In, 2.35 and 2.2 Å for Ga and 2.6 and 2.35 Å for Sn. A bond to O is broken or made if it passes that by 0.15 Å on both sides. Coordinates are in Å from the O, the vacant site, the H or the middle of two H.", "film's_making": "The film is modelled by 6 cubic and periodic cells of 152 atoms, with no surface and no hydrogen of their own. They're fully oxidised (In at +3, Ga at +3, Sn at +4), so no cation dopes them, and they have no carriers. A learned potential cooled each from a melt, at 30 K/ps from 1,900 to 700 K, at no pressure. Its cations began mixed at random, and cells so small can't show whether they would separate. r²SCAN relaxed the cells to zero pressure, though a cube keeps a shear stress, mostly of 1 to 2 GPa, and aged them: it put a vacancy (neutral, and +2) or a proton at each O, or a hydride beside each metal atom, relaxed, undid that and relaxed again, and kept forms that were over 0.04 eV lower with no O–O or metal–metal bond. A wider search can still find lower ones. A sputtered or ALD film isn't made so, and its structure may differ.", "known_errors": "A random sample of defects was repeated, across some tens of amorphous oxides of In or Sn with various other cations. At the same structures, 55 r²SCAN barriers differed in VASP by 0.04 eV (root mean square; 5% of their mean). Against the RPA at the same structures, 227 barriers differed by 14% of their mean in r²SCAN, 8% in HSE06, 7% in DD-PBE0 and 18% in HISS (root mean squares). On average r²SCAN's were 7% lower, and HISS's 7% higher. The following tests are of the same methods in amorphous In–Ga–Zn oxides, and not in this film. At 34 sites r²SCAN's search was repeated with twice the effort and another seed. Of their 50 lowest barriers, 37 stayed within 0.05 eV. The rest moved by a median of 24%, and three several-fold, mostly as the defect began in another form. At the full cutoff and with opposite finite differences, 12 hops' r²SCAN prefactors moved by 0.08 of a decade (root mean square; 20%), but the harmonic approximation itself wasn't tested. Converged again in cells eight times as large, in r²SCAN at the lower cutoff, 61 barriers moved by 0.10 eV (root mean square; 12% of their mean), and most where the defect rearranges the film widely. Nine more had saddles whose filled level lay over r²SCAN's conduction edge or within 0.3 eV of it, and at least four of those ionised. Even with their electrons kept at the defect, the nine fell by 25% on average (17% in HSE06 at those structures), and two by over 75%.", "lab_check": "Nothing that this method gives for defects in this film has been checked against measurements. Against six measured amorphous oxides with Sn or Mg, HSE06's gaps were on average 31% too narrow, and HISS's and DD-PBE0's 12 and 15% off (root mean squares). What follows is of the same method in oxides of In, Ga and Zn alone. We found no measured barrier or rate that is known to be this defect's, so these values are unchecked. Models of films' anneals and transistors' drift that were built on like calculations have missed their tests against measurements.", "cell": {"atoms": "In19 Ga19 Sn19 O95", "side_Å": 12.5, "film's_density_g/cm³": 6.24}, "site": "cell 6, site 113 (Ga2Sn), an O that was chosen at random, apart from its cell's others", "charges": [{"charge": "+1", "start": {"vacant_O_site_in_the_perfect_film": {"its_metals_(and_how_many_O_each_has)": "Ga at 1.85 Å (4 O), Ga at 1.85 Å (4 O), Sn at 2.18 Å (5 O)", "Bader_charge_e": -1.31, "electron's_potential_energy_over_the_mean_at_O_eV": -0.56}, "hydrogen_is": "H on metal", "hydrogen": [{"nearest_O_Å": 2.69, "its_metals": "Ga at 1.62 Å (3 O), Ga at 1.90 Å (4 O)", "Bader_charge_e": -0.45}]}, "search": "36 relaxations at neighbouring places, 35 NEBs and 46 saddles", "hops": [{"hop": "from H on metal to a hydroxyl", "saddles_on_the_way": 1, "H_moves_Å": [2.28], "film's_change": {"furthest_move": "Ga by 0.62 Å", "move_over_0.5_Å": "1 Ga and 2 O", "bonds_broken": "2 Ga–O", "bonds_made": "1 Ga–O"}, "saddle": {"its_unstable_mode_moves_most": "H", "hydrogen": [{"nearest_O_Å": 1.376, "next_O_Å": 2.7, "between_those_O_Å": 2.73, "nearest_O's_metals": "Sn at 2.01 Å (4 O), Sn at 2.09 Å (5 O)", "its_metals": "Ga at 1.88 Å (3 O), Ga at 1.91 Å (3 O)", "Bader_charge_e": -0.03}], "atoms_within_3.5_Å_of_the_moving_H_xyz": "H 0.00 0.00 0.00; O -0.50 -0.47 -1.19; Ga -0.88 -0.56 1.56; Ga 1.04 1.24 1.01; Sn -1.21 1.25 -1.92; O -1.59 -2.04 0.75; Sn -0.76 -2.54 -1.01; O 2.67 1.14 0.23; O -1.61 2.42 -0.46; O 0.36 -1.42 2.68; O -2.22 0.54 2.09; O 2.13 -0.08 -2.43; O 0.23 2.86 1.49; O 1.45 1.14 2.89", "imaginary_wavenumber_cm⁻¹": 1171}, "end": {"hydrogen_is": "a hydroxyl", "hydrogen": [{"nearest_O_Å": 1.011, "next_O_Å": 1.65, "between_those_O_Å": 2.63, "nearest_O's_metals": "Sn at 2.08 Å (4 O), Sn at 2.21 Å (5 O)", "Bader_charge_e": 0.62}], "trapped_electrons": {"of_the_highest_filled_level": "Ga with 3 O has 19% (and gains 0.57 e), Ga with 3 O has 18% (and gains 0.61 e)", "closest_of_those_metals": "Ga–Ga at 2.44 Å, against 3.07 in the perfect film"}}, "end_over_the_start_eV": {"r²SCAN": -0.08, "HSE06": -0.14, "DD-PBE0": -0.12, "HISS": 0.0, "HSE06, relaxed": -0.13}, "barrier_eV": {"r²SCAN": 0.8, "HSE06": 0.81, "DD-PBE0": 0.83, "HISS": 0.96, "HSE06, relaxed": 0.82}, "barrier's_range_across_methods": {"eV": 0.16, "percent_of_their_mean": 18}, "repeats": [{"method": "Exact exchange with RPA correlation in our DFT code, on r²SCAN's orbitals, with a screening cutoff of 200 eV and at the same k-point and structures. The program warns of so coarse a mesh, but in one InGaZnO₄ cell a 2×2×2 one moved a level and two barriers by under 0.01 eV (about 1% of a barrier).", "barrier_eV": 0.97}], "zero-point_change_eV": -0.07, "rates": {"100 °C": {"prefactor_THz": 100.0, "log10_of_the_rate_per_second": {"r²SCAN": 3.2, "HSE06": 3.1, "DD-PBE0": 2.8, "HISS": 1.1, "HSE06, relaxed": 3.0}, "range_in_decades": 2.1, "H's_rate_over_D's": 3.4}, "250 °C": {"prefactor_THz": 39.0, "log10_of_the_rate_per_second": {"r²SCAN": 5.9, "HSE06": 5.8, "DD-PBE0": 5.6, "HISS": 4.4, "HSE06, relaxed": 5.7}, "range_in_decades": 1.5, "H's_rate_over_D's": 2.1}, "400 °C": {"prefactor_THz": 27.0, "log10_of_the_rate_per_second": {"r²SCAN": 7.4, "HSE06": 7.4, "DD-PBE0": 7.2, "HISS": 6.3, "HSE06, relaxed": 7.3}, "range_in_decades": 1.2, "H's_rate_over_D's": 1.8}}}, {"hop": "from H on metal to a hydroxyl", "saddles_on_the_way": 1, "H_moves_Å": [2.08], "film's_change": {"furthest_move": "O by 0.82 Å", "move_over_0.5_Å": "1 O", "bonds_broken": "1 Sn–O"}, "saddle": {"its_unstable_mode_moves_most": "H", "hydrogen": [{"nearest_O_Å": 1.33, "next_O_Å": 2.69, "between_those_O_Å": 3.52, "nearest_O's_metals": "Ga at 1.78 Å (4 O), Sn at 2.08 Å (6 O)", "its_metals": "Ga at 1.77 Å (3 O), Ga at 2.17 Å (4 O)", "Bader_charge_e": 0.09}], "atoms_within_3.5_Å_of_the_moving_H_xyz": "H 0.00 0.00 0.00; O 1.20 0.50 -0.29; Ga -1.42 -0.46 0.95; Ga 0.79 1.87 0.76; O -0.26 -1.42 2.26; O -1.38 -0.72 -2.25; O 0.89 1.24 2.56; O -2.29 -1.98 0.31; Sn -1.77 1.20 -2.21; Sn 2.86 -0.27 -1.27; O 2.35 -2.07 -0.51; Sn -1.36 -2.56 -1.39; O 1.64 -0.17 -2.87; O -2.75 0.55 1.77; O -2.17 2.41 -0.77; O -0.52 3.07 1.21", "imaginary_wavenumber_cm⁻¹": 1176}, "end": {"hydrogen_is": "a hydroxyl", "hydrogen": [{"nearest_O_Å": 0.975, "next_O_Å": 1.96, "between_those_O_Å": 2.59, "nearest_O's_metals": "Ga at 1.89 Å (4 O), Sn at 2.12 Å (6 O)", "Bader_charge_e": 0.59}], "trapped_electrons": {"of_the_highest_filled_level": "Ga with 3 O has 26% (and gains 0.76 e), Ga with 4 O has 14% (and gains 0.35 e)", "closest_of_those_metals": "Ga–Ga at 2.60 Å, against 3.07 in the perfect film"}}, "end_over_the_start_eV": {"r²SCAN": 0.2, "HSE06": 0.1, "DD-PBE0": 0.11, "HISS": 0.2, "HSE06, relaxed": 0.06}, "barrier_eV": {"r²SCAN": 1.05, "HSE06": 1.02, "DD-PBE0": 1.04, "HISS": 1.15, "HSE06, relaxed": 1.02}, "barrier's_range_across_methods": {"eV": 0.13, "percent_of_their_mean": 13}, "zero-point_change_eV": -0.08, "rates": {"100 °C": {"prefactor_THz": 350.0, "log10_of_the_rate_per_second": {"r²SCAN": 0.3, "HSE06": 0.8, "DD-PBE0": 0.5, "HISS": -1.0, "HSE06, relaxed": 0.7}, "range_in_decades": 1.8, "H's_rate_over_D's": 3.6}, "250 °C": {"prefactor_THz": 130.0, "log10_of_the_rate_per_second": {"r²SCAN": 4.0, "HSE06": 4.3, "DD-PBE0": 4.1, "HISS": 3.0, "HSE06, relaxed": 4.3}, "range_in_decades": 1.3, "H's_rate_over_D's": 2.2}, "400 °C": {"prefactor_THz": 86.0, "log10_of_the_rate_per_second": {"r²SCAN": 6.0, "HSE06": 6.3, "DD-PBE0": 6.1, "HISS": 5.3, "HSE06, relaxed": 6.3}, "range_in_decades": 1.0, "H's_rate_over_D's": 1.8}}}, {"hop": "from H on metal to a hydroxyl", "saddles_on_the_way": 3, "H_moves_Å": [2.69], "film's_change": {"furthest_move": "Sn by 1.17 Å", "move_over_0.5_Å": "1 Sn, 6 O and 1 Ga", "bonds_broken": "1 In–O, 2 Ga–O and 1 Sn–O", "bonds_made": "1 In–O, 2 Ga–O and 2 Sn–O"}, "saddle": {"its_unstable_mode_moves_most": "H", "hydrogen": [{"nearest_O_Å": 1.339, "next_O_Å": 2.54, "between_those_O_Å": 3.35, "nearest_O's_metals": "Ga at 1.89 Å (4 O), Sn at 1.96 Å (5 O)", "its_metals": "Ga at 1.64 Å (3 O), Ga at 2.02 Å (4 O)", "Bader_charge_e": 0.02}], "atoms_within_3.5_Å_of_the_moving_H_xyz": "H 0.00 0.00 0.00; O -0.57 -1.11 0.48; Ga 0.62 1.51 -0.20; Ga -1.95 -0.24 -0.48; O 1.00 1.57 1.73; O -1.36 -0.08 -2.37; O 2.22 1.55 -1.13; O 2.85 -0.56 0.91; Sn -0.63 -2.49 1.87; O -0.26 3.18 0.12; O -3.08 0.90 0.36; O 2.18 -1.58 -1.84; In -1.80 2.42 1.30; O -2.73 -1.78 -1.09; Sn 2.19 0.23 2.65", "imaginary_wavenumber_cm⁻¹": 935}, "end": {"hydrogen_is": "a hydroxyl", "hydrogen": [{"nearest_O_Å": 0.975, "next_O_Å": 2.11, "between_those_O_Å": 3.07, "nearest_O's_metals": "Sn at 1.99 Å (5 O), Ga at 2.12 Å (4 O)", "Bader_charge_e": 0.6}], "trapped_electrons": {"of_the_highest_filled_level": "Ga with 3 O has 21% (and gains 0.67 e), Ga with 4 O has 16% (and gains 0.44 e)", "closest_of_those_metals": "Ga–Ga at 2.50 Å, against 3.07 in the perfect film"}}, "end_over_the_start_eV": {"r²SCAN": -0.23, "HSE06": -0.21, "DD-PBE0": -0.17, "HISS": 0.07, "HSE06, relaxed": -0.19}, "barrier_eV": {"r²SCAN": 1.13, "HSE06": 1.22, "DD-PBE0": 1.27, "HISS": 1.53, "HSE06, relaxed": 1.23}, "barrier's_range_across_methods": {"eV": 0.4, "percent_of_their_mean": 31}, "zero-point_change_eV": -0.11, "rates": {"100 °C": {"prefactor_THz": 640.0, "log10_of_the_rate_per_second": {"r²SCAN": -0.5, "HSE06": -1.7, "DD-PBE0": -2.3, "HISS": -5.8, "HSE06, relaxed": -1.9}, "range_in_decades": 5.4, "H's_rate_over_D's": 2.7}, "250 °C": {"prefactor_THz": 250.0, "log10_of_the_rate_per_second": {"r²SCAN": 3.5, "HSE06": 2.6, "DD-PBE0": 2.2, "HISS": -0.3, "HSE06, relaxed": 2.5}, "range_in_decades": 3.8, "H's_rate_over_D's": 1.9}, "400 °C": {"prefactor_THz": 170.0, "log10_of_the_rate_per_second": {"r²SCAN": 5.8, "HSE06": 5.1, "DD-PBE0": 4.7, "HISS": 2.8, "HSE06, relaxed": 5.0}, "range_in_decades": 3.0, "H's_rate_over_D's": 1.7}}}]}], "note_on_the_runs": "A run of rough relaxations has up to four, with the time of all and the steps of the longest.", "run_times": ["rough r²SCAN relaxations of a search, in our DFT code, 9 runs (152 atoms): 435 to 1,092 s each on 4 vCPUs (AMD EPYC, AMD EPYC 9755, Intel Xeon).", "rough r²SCAN bands, with their saddles and descents, in our DFT code, 35 runs (152 atoms): 345 to 2,867 s each on 4 vCPUs (AMD EPYC, Intel Xeon).", "r²SCAN saddle search and single point, in our DFT code, 3 runs (152 atoms): 203 to 253 s each on 8 vCPUs (AMD EPYC).", "single points in HSE06, DD-PBE0, HISS, with the search for lower states, in our DFT code, 6 runs (152 atoms): 37 to 57 s each on one H100.", "HSE06 saddle search and single point, in our DFT code, 3 runs (152 atoms): 27 to 34 s each on one H100.", "r²SCAN relaxation and single point, in our DFT code, 3 runs (152 atoms): 179 to 240 s each on 8 vCPUs (AMD EPYC).", "HSE06 relaxation and single point, in our DFT code, 3 runs (152 atoms): 23 to 55 s each on one H100.", "the whole cell's rough r²SCAN force constants, by finite differences, in our DFT code, 4 runs (152 atoms): 149 to 191 s each on one H100.", "single point with r²SCAN, then the RPA, in our DFT code, 2 runs (152 atoms): 76 to 80 s each on one H100."]}